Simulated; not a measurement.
{"formula": "Ba6Rh5O16", "space_group": "Cmce", "property": "orbital make-up of the electronic states", "method": {"name": "r²SCAN, with Löwdin's projections of the states", "program": "our DFT code", "known_error": "In our tests on 61 crystals, our DFT code and VASP agreed within 0.05 eV on a centre and 1 point on a share nine times in ten, but another choice of orbitals often changes a share by 10 to 60% of itself, and typically moves a centre by 0.1 eV, or by 0.3 for an early metal's d and 0.7 for a metal's p."}, "notes": ["Our DFT code projects the states on free atoms' orbitals, made orthogonal by Löwdin's method, and our own script averages over energy, so counts and shares are approximate.", "A shell's centre is the mean energy of the middle 80% of its filled states, over all its element's atoms, and its marks are the means around their 10% and 90% points. Its count includes its share of the bonds, so a formally empty shell has one too.", "What a shell has below the lowest energy that is counted, as in the 2s bands of N, O and F, is left out, so its count can be short.", "Energies are from the Fermi level, and states are counted down to −12 eV, or −17 for Ba 5p. A shell may have gaps between its marks, so its centre is a mean and needn't be a level. Weight in a distant band can pull a mark far out, and the centre too.", "Densities of states are of both spins, and are converged to about 5%, except beside narrow peaks and in dips. Those at the Fermi level are averaged over about 0.1 eV, so beside a steep edge they take in its tail.", "The rest of the states lies in shells that aren't named, such as most elements' outer s, or in no orbital, as between the atoms. Most metals' empty p shells aren't projected on, so their neighbours' counts and shares take in part of that weight.", "The empty d shell of Ba is projected on for the shares, and not for the counts.", "The d shell of Ba is wide enough to take in part of the neighbours' states, so its weight at the Fermi level can be too high.", "These states are calculated without spin–orbit coupling, which would split Ba 5p.", "The remaining notes are on the crystal's structure and ground state.", "Without a U, r²SCAN can turn an insulating oxide or halide with moments into a metal.", "r²SCAN can give a metal moments that are too large, or that the real one lacks, and can choose the wrong order."], "caution": "The crystal's structure or ground state is in some doubt; see the notes after the results.", "structure": {"cell": {"a": 5.789, "b": 13.314, "c": 20.605}, "sites": [["Ba", "8f", 0, 0.088, 0.3242], ["Ba", "8f", 0, 0.1157, 0.8383], ["Ba", "8f", 0, 0.1436, 0.5234], ["Rh", "4a", 0, 0, 0], ["Rh", "8f", 0, 0.1213, 0.0906], ["Rh", "8f", 0, 0.2496, 0.1873], ["O", "8e", 0.25, 0.2543, 0.25], ["O", "8f", 0, 0.0913, 0.1875], ["O", "8f", 0, 0.1053, 0.6801], ["O", "8f", 0, 0.1519, 0.9945], ["O", "16g", 0.2247, 0.2309, 0.1152], ["O", "16g", 0.2377, 0.0155, 0.0703]], "relaxed_in": "r²SCAN", "starting_structure": "a guess, made by putting other elements into another crystal's structure, and relaxing or resizing it with learned potentials"}, "values": {"filled_shells": {"Ba 5p": {"electrons_per_atom": 5.9, "centre_eV": -11.79, "lower_mark_eV": -12.1, "upper_mark_eV": -10.7}, "Rh 4d": {"electrons_per_atom": 7.0, "centre_eV": -3.82, "lower_mark_eV": -6.6, "upper_mark_eV": -0.5}, "O 2p": {"electrons_per_atom": 5.0, "centre_eV": -3.37, "lower_mark_eV": -6.0, "upper_mark_eV": -1.1}}, "states_at_the_fermi_level_per_eV_per_atom": 0.25, "mean_states_per_eV_per_atom_in_ranges_from_the_fermi_level": {"−1.5 to 0 eV": 0.54, "−0.3 to 0 eV": 0.47, "0 to 0.3 eV": 0.3, "0 to 1.5 eV": 0.14}, "shares_at_the_fermi_level_percent": {"Rh 4d": 49, "O 2p": 46, "Ba 5d": 3, "the rest": 2}, "states_at_the_fermi_level_per_eV_per_atom_of_its_element": {"Ba 5d": 0.036, "Rh 4d": 0.66, "O 2p": 0.19}}, "ground_state": {"method": "r²SCAN", "program": "our DFT code", "energy_above_hull_meV_per_atom": 0, "magnetic_order": "ferromagnetic", "kind_of_order_is_decided_in_this_method": false}, "notes_on_the_results": {"notes": ["Within 1.5 eV of the Fermi level the density of states, per eV and atom and averaged over about 0.1 eV, is highest (0.70) at −0.30 eV. Unaveraged, it is under 0.002, as in a gap or a very light band, from about +0.67 to +1.37 eV.", "The remaining notes are on the crystal's structure and ground state.", "The magnetic order is undecided, since the lowest states are too close to rank with confidence.", "The ground state leaves out spin–orbit coupling, which is strong on Rh, and can change or remove the moments, and with them the order and any gap."]}, "run_times": {"this_property": ["Our DFT code, r²SCAN single point with density of states, 2 runs (54 atoms, 147 k-points, 676-point k-mesh for the density of states, spin-polarised): 25 to 62 min each on 16 vCPUs (Intel Xeon).", "Of these, the runs added for the analysis of the shells (methods run: r²SCAN) used 6.8 vCPU-hours.", "Of these, the runs added for the analysis of the Fermi level (methods run: r²SCAN) used 17 vCPU-hours.", "A calculation may also rest on runs that weren't added for it."]}}